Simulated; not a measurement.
{"material": "Cmcm NiB(110) on Pnma YScO₃(001)", "family": "metals on semiconductors and insulators", "design": {"substrate": "YScO3", "film": "NiB", "fit": 1}, "method": "One abrupt interface between two stoichiometric slabs in vacuum, at 0 K, with the film strained to the substrate. Indices are on the axes of each space group's standard setting. Each crystal was relaxed beforehand in r²SCAN+rVV10 in VASP. The learned potential PET-MAD ranked its faces and endings, and with D3 chose the arrangement, and but for magnetic metals and some other magnets set the film's thinning and inner displacements and each slab's far face, which DFT holds as they are. r²SCAN+rVV10 in our DFT code (PAW, 480 eV, dipole correction) relaxed up to 6 Å on each side of the interface, and the same atoms of each slab alone, for up to three pairs of endings. The values are those of the pair with the highest work of separation less the cost of its two cuts, which is the potential's less what the bare slabs gain in DFT. Band edges are those of the unstrained bulk crystals in HSE06, plus any spin–orbit shift from r²SCAN in VASP, lined up by the atoms' potentials in each slab's middle, and followed to the interface along any field there.", "check_against_measurements": {"summary": "The barriers were compared with published measurements on 249 pairs, whatever face was measured and with a pair's two barriers related by its measured gap, and were 0.45 eV off for electrons and 0.53 for holes (root mean square), with the largest misses on wide gaps. Their differences between two substrates under one metal beat predicting none, though for electrons only narrowly without the gaps of over 5 eV, but those between two metals on one substrate didn't: they were 0.44 eV off against 0.38, though 70% of those measured at 0.2 eV or more had the right sign. The works were compared with those of 62 pairs, mostly from liquid drops on ceramics or glass and then raised by 28% (the median by which the solid metals' calculated surface energies exceed their liquids' measured surface tensions), and were 0.76 J/m² too high on average, most of all on nitrides, SiC and diamond, and their differences were worse than predicting none (1.04 against 0.54 J/m²). The dipole is unchecked. Where two metals' barriers were calculated to differ by 0.65 eV or more, the measured difference was typically a third of that, so a ranking of metals is the calculation's, and may not hold in real contacts. The 25 electron barriers that were calculated at 0.6 eV or less, with 1.5 eV or more for holes, were 0.5 eV too low on average. About a fifth of the library was added after this comparison: most of its magnets, ordered alloys and semimetals, every crystal of over 24 atoms, and those with Pr, Nd or a noble gas. Eleven electron barriers with those metals, seven of them Cr's, were then 0.77 eV off, or 0.43 without Cr on BN, which was 2.2 eV too low. Three more were stopped unfinished.", "properties": {"electron barrier": {"bar": "missed, with an error in a change of substrate of 0.63 eV, against a bar of 0.40 and 1.31 for predicting no change", "least_change_taken_as_resolved": "0.65 eV"}, "hole barrier": {"bar": "missed, with an error in a change of substrate of 0.80 eV, against a bar of 0.40 and 1.71 for predicting no change", "least_change_taken_as_resolved": "0.8 eV"}}, "failed": {"a barrier's change between two metals on one substrate": "an error of 0.44 eV, against a bar of 0.40 and 0.38 for predicting no change", "work of separation": "an error in a change of 1.04 J/m², against a bar of 0.45 and 0.54 for predicting no change"}}, "known_limit": "Against measurements of liquid metals on crystals with a gap, this method's works of separation did worse than predicting no change. They are those of ideal, clean faces, and can be many times the measured ones, above all on diamond, SiC and nitrides.", "warnings": ["Nothing tests how far the two crystals would react in time, or whether this interface could be grown. Other faces, endings or oxygen contents can give very different values."], "substrate": {"formula": "YScO3", "space_group": "Pnma", "lattice_lengths_A": [5.715, 7.888, 5.417], "face": "(001)", "cells_in_the_ending": 1, "outer_planes_before_relaxing": "O₂, O at 0.3 Å, Y₂Sc₂ at 1.0 Å, O at 1.7 Å", "on_the_relaxed_bare_face": "each element's outermost atom lies at a depth of 0.0 Å for O, 0.7 Å for Y and 0.8 Å for Sc", "hse06_gap_eV": 6.3, "r2scan_rvv10_gap_without_spin_orbit_coupling_eV": 5.03, "spin_orbit_coupling_included": true, "bare_ionisation_energy_eV": 6.72, "bare_electron_affinity_eV": 0.42}, "film": {"formula": "NiB", "space_group": "Cmcm", "lattice_lengths_A": [2.908, 7.304, 2.959], "face": "(110)", "cells_in_the_ending": 1, "outer_planes_before_relaxing": "Ni, B at 0.8 Å, B at 1.1 Å, Ni at 1.9 Å", "on_the_relaxed_bare_face": "each element's outermost atom lies at a depth of 0.0 Å for Ni and 0.5 Å for B", "note": "The lattice lengths are the unstrained crystal's, and the bare levels the strained film's.", "bare_work_function_eV": 4.75}, "fit": "4 cells of NiB(110) on 1 of YScO₃(001), with [001] along [100], in 45.1 Å² and 134 atoms; the film is strained by +0.3% and −3.4% in the plane and +1.8% along its normal", "values": {"electron_barrier_eV": 4.28, "hole_barrier_eV": 2.02, "work_of_separation_J_per_m2": 1.67, "shortest_distance_across_A": 1.88, "interface_dipole_eV": 0.05}, "standard_errors": {}, "definitions": {"electron_barrier_eV": "The substrate's conduction edge less the Fermi level.", "hole_barrier_eV": "The Fermi level less the substrate's valence edge.", "work_of_separation_J_per_m2": "The energy to part the interface into two relaxed slabs, with the film still strained.", "shortest_distance_across_A": "The shortest distance between an atom of the substrate and one of the film.", "interface_dipole_eV": "How far joining raises the film's levels against the substrate's, from where a common vacuum level puts them."}, "search": ["the learned potential PET-MAD, with D3's dispersion, relaxed 32 placings, and has a work of separation of 1.87 J/m² for this one", "YScO₃ ends, before relaxing and in one cell of its face, in O₂, O at 0.3 Å, Y₂Sc₂ at 1.0 Å, O at 1.7 Å", "NiB ends, before relaxing and in one cell of its face, in Ni, B at 0.8 Å, B at 1.1 Å, Ni at 1.9 Å"], "other_endings": [], "bonding": "shortest distance across 1.88 Å (Ni–O, the film's atom first); contacts within 1.17 times their covalent radii and 0.7 Å of both atoms' shortest: Ni–O 4.4 per nm² at 1.88–1.90 Å, B–Y 6.7 per nm² at 3.07–3.17 Å, Ni–Sc 4.4 per nm² at 3.16–3.17 Å, Ni–Y 8.9 per nm² at 3.34–3.59 Å", "structure": {"cell_A": [[5.715, 0.0, 0.0], [0.0, 7.888, 0.0], [0.0, 0.0, 43.2]], "symbols": "O O O Y Sc Sc Y O O O O O O Y Sc Sc Y O O O O O O Y Sc Sc Y O O O O O O Y Sc Sc Y O O O O O O Y Sc Sc Y O O O O O O Y Sc Sc Y O O O O O O Y Sc Sc Y O O O Ni B B Ni Ni B B Ni Ni B B Ni Ni B B Ni Ni B B Ni Ni B B Ni Ni B B Ni Ni B B Ni Ni B B Ni Ni B B Ni Ni B B Ni Ni B B Ni Ni B B Ni Ni B B Ni Ni B B Ni Ni B B Ni", "substrate_atoms": 70, "positions_from_the_learned_potential_A": [[2.09, 3.76, 6.99], [2.09, 0.18, 6.99], [0.33, 5.92, 7.26], [3.08, 1.97, 7.73], [0.22, 7.85, 7.78], [0.22, 3.98, 7.77], [2.61, 5.92, 7.76], [5.35, 1.97, 8.02], [4.06, 4.49, 8.84], [4.07, 7.34, 8.85], [1.08, 4.36, 9.53], [1.09, 7.46, 9.53], [2.53, 1.97, 9.8], [5.36, 5.91, 10.31], [2.9, 7.87, 10.48], [2.9, 3.96, 10.48], [0.38, 1.97, 10.59], [3.2, 5.92, 11.18], [4.61, 3.38, 11.52], [4.61, 0.57, 11.52], [1.76, 3.41, 12.15], [1.76, 0.53, 12.15], [0.33, 5.92, 12.48], [3.22, 1.97, 13.07], [0.0, 0.0, 13.18], [0.0, 3.94, 13.18], [2.49, 5.92, 13.28], [5.39, 1.97, 13.88], [3.96, 4.48, 14.2], [3.96, 7.36, 14.2], [1.1, 4.48, 14.86], [1.1, 7.36, 14.86], [2.53, 1.97, 15.18], [5.35, 5.92, 15.78], [2.86, 0.0, 15.89], [2.86, 3.94, 15.89], [0.36, 1.97, 15.99], [3.18, 5.92, 16.59], [4.61, 3.41, 16.91], [4.61, 0.53, 16.91], [1.76, 3.41, 17.57], [1.76, 0.53, 17.57], [0.33, 5.92, 17.89], [3.22, 1.97, 18.49], [0.0, 0.0, 18.59], [0.0, 3.94, 18.59], [2.49, 5.92, 18.7], [5.39, 1.97, 19.3], [3.96, 4.48, 19.62], [3.96, 7.36, 19.62], [1.17, 4.51, 20.22], [1.17, 7.33, 20.22], [2.54, 1.97, 20.64], [5.35, 5.91, 21.18], [2.86, 0.0, 21.31], [2.86, 3.94, 21.32], [0.36, 1.97, 21.45], [3.13, 5.92, 22.03], [4.81, 3.73, 22.03], [4.81, 0.21, 22.04], [1.72, 3.39, 23.03], [1.74, 0.52, 23.06], [0.32, 5.91, 23.49], [2.9, 1.98, 24.41], [5.54, 0.02, 23.87], [5.54, 3.91, 23.86], [2.49, 5.94, 24.09], [5.12, 1.97, 24.07], [3.69, 4.19, 24.73], [3.72, 7.63, 24.79], [2.71, 2.35, 36.21], [2.71, 4.29, 35.75], [1.29, 1.32, 35.42], [1.29, 3.35, 34.52], [2.72, 1.35, 33.72], [2.72, 3.29, 32.97], [1.29, 4.26, 32.59], [1.29, 2.24, 31.82], [2.72, 4.21, 31.02], [2.71, 2.19, 30.24], [1.28, 3.15, 29.86], [1.29, 1.15, 29.09], [2.71, 3.11, 28.32], [2.71, 1.2, 27.41], [1.28, 2.16, 26.97], [1.29, 4.1, 26.59], [2.71, 6.3, 36.21], [2.71, 0.35, 35.75], [1.29, 5.27, 35.42], [1.29, 7.3, 34.52], [2.72, 5.3, 33.72], [2.72, 7.24, 32.97], [1.29, 0.31, 32.59], [1.29, 6.18, 31.82], [2.72, 0.27, 31.02], [2.71, 6.13, 30.25], [1.28, 7.1, 29.87], [1.28, 5.08, 29.1], [2.7, 7.05, 28.33], [2.7, 5.14, 27.46], [1.28, 6.1, 26.98], [1.29, 0.15, 26.59], [5.57, 2.35, 36.21], [5.57, 4.29, 35.75], [4.14, 1.32, 35.42], [4.15, 3.35, 34.52], [5.57, 1.35, 33.72], [5.57, 3.29, 32.97], [4.14, 4.26, 32.59], [4.15, 2.24, 31.82], [5.57, 4.21, 31.02], [5.57, 2.19, 30.23], [4.14, 3.14, 29.85], [4.14, 1.14, 29.08], [5.57, 3.1, 28.3], [5.59, 1.17, 27.44], [4.16, 2.15, 27.13], [4.13, 4.11, 26.55], [5.57, 6.3, 36.21], [5.57, 0.35, 35.75], [4.14, 5.27, 35.42], [4.15, 7.3, 34.52], [5.57, 5.3, 33.72], [5.57, 7.24, 32.97], [4.14, 0.31, 32.59], [4.15, 6.18, 31.82], [5.57, 0.27, 31.02], [5.57, 6.14, 30.25], [4.14, 7.09, 29.86], [4.14, 5.08, 29.1], [5.58, 7.04, 28.32], [5.58, 5.11, 27.42], [4.15, 6.09, 27.19], [4.16, 0.11, 26.58]], "relaxed_positions_A": [[2.09, 3.76, 6.99], [2.09, 0.18, 6.99], [0.33, 5.92, 7.26], [3.08, 1.97, 7.73], [0.22, 7.85, 7.78], [0.22, 3.98, 7.77], [2.61, 5.92, 7.76], [5.35, 1.97, 8.02], [4.06, 4.49, 8.84], [4.07, 7.34, 8.85], [1.08, 4.36, 9.53], [1.09, 7.46, 9.53], [2.53, 1.97, 9.8], [5.36, 5.91, 10.31], [2.9, 7.87, 10.48], [2.9, 3.96, 10.48], [0.38, 1.97, 10.59], [3.2, 5.92, 11.18], [4.61, 3.38, 11.52], [4.61, 0.57, 11.52], [1.76, 3.41, 12.15], [1.76, 0.53, 12.15], [0.33, 5.92, 12.48], [3.22, 1.97, 13.07], [0.0, 0.0, 13.18], [0.0, 3.94, 13.18], [2.49, 5.92, 13.28], [5.39, 1.97, 13.88], [3.96, 4.48, 14.2], [3.96, 7.36, 14.2], [1.1, 4.48, 14.86], [1.1, 7.36, 14.86], [2.53, 1.97, 15.18], [5.35, 5.92, 15.78], [2.86, 0.0, 15.89], [2.86, 3.94, 15.89], [0.36, 1.97, 15.99], [3.18, 5.92, 16.59], [4.61, 3.41, 16.91], [4.61, 0.53, 16.91], [1.76, 3.41, 17.57], [1.76, 0.53, 17.57], [0.33, 5.92, 17.89], [3.22, 1.97, 18.49], [0.0, 0.0, 18.59], [0.0, 3.94, 18.59], [2.49, 5.92, 18.7], [5.39, 1.97, 19.3], [3.96, 4.48, 19.62], [3.96, 7.36, 19.62], [1.16, 4.49, 20.24], [1.16, 7.34, 20.24], [2.54, 1.97, 20.65], [5.34, 5.91, 21.17], [2.86, 0.01, 21.3], [2.86, 3.93, 21.3], [0.36, 1.97, 21.42], [3.14, 5.91, 22.01], [4.8, 3.71, 22.06], [4.8, 0.23, 22.06], [1.75, 3.41, 23.06], [1.76, 0.51, 23.08], [0.33, 5.91, 23.5], [2.95, 1.97, 24.38], [5.56, 0.02, 23.86], [5.56, 3.91, 23.86], [2.52, 5.92, 24.05], [5.16, 1.97, 24.11], [3.71, 4.17, 24.77], [3.73, 7.62, 24.81], [2.72, 2.35, 36.31], [2.72, 4.29, 35.85], [1.29, 1.32, 35.52], [1.29, 3.36, 34.62], [2.72, 1.35, 33.82], [2.72, 3.29, 33.07], [1.29, 4.26, 32.69], [1.29, 2.24, 31.92], [2.72, 4.22, 31.1], [2.72, 2.21, 30.32], [1.29, 3.16, 29.94], [1.3, 1.16, 29.17], [2.73, 3.12, 28.37], [2.73, 1.24, 27.43], [1.28, 2.17, 27.07], [1.3, 4.12, 26.67], [2.72, 6.3, 36.31], [2.72, 0.35, 35.85], [1.29, 5.27, 35.52], [1.29, 7.3, 34.62], [2.72, 5.3, 33.82], [2.72, 7.24, 33.07], [1.29, 0.31, 32.69], [1.29, 6.18, 31.92], [2.72, 0.28, 31.1], [2.73, 6.15, 30.32], [1.29, 7.1, 29.95], [1.29, 5.09, 29.17], [2.71, 7.07, 28.38], [2.72, 5.18, 27.49], [1.29, 6.11, 27.08], [1.31, 0.18, 26.66], [5.58, 2.35, 36.31], [5.58, 4.29, 35.85], [4.15, 1.32, 35.52], [4.15, 3.36, 34.62], [5.58, 1.35, 33.82], [5.58, 3.29, 33.07], [4.15, 4.26, 32.69], [4.15, 2.24, 31.92], [5.58, 4.23, 31.1], [5.58, 2.21, 30.31], [4.16, 3.16, 29.94], [4.15, 1.15, 29.17], [5.57, 3.12, 28.34], [5.59, 1.19, 27.47], [4.18, 2.18, 27.19], [4.15, 4.14, 26.6], [5.58, 6.3, 36.31], [5.58, 0.35, 35.85], [4.15, 5.27, 35.52], [4.15, 7.3, 34.62], [5.58, 5.3, 33.82], [5.58, 7.24, 33.07], [4.15, 0.31, 32.69], [4.15, 6.18, 31.92], [5.58, 0.29, 31.1], [5.58, 6.15, 30.32], [4.15, 7.1, 29.94], [4.15, 5.08, 29.18], [5.59, 7.08, 28.37], [5.59, 5.15, 27.45], [4.16, 6.13, 27.26], [4.17, 0.14, 26.61]], "largest_force_eV_per_A": 0.068}, "run_times": ["structure search with the learned potential PET-MAD and D3 (134 atoms): 346 s on 16 vCPUs (AMD EPYC).", "r²SCAN+rVV10 potentials and edges of a bulk crystal in our DFT code (20 atoms): 13 s on 16 vCPUs (AMD EPYC).", "HSE06 band edges of a bulk crystal in our DFT code (20 atoms): 14 s on 60 vCPUs (AMD EPYC).", "r²SCAN+rVV10 relaxation of a slab in our DFT code, 3 runs (64 to 134 atoms): 39 to 421 s each on 16 vCPUs (AMD EPYC, Intel Xeon).", "r²SCAN+rVV10 single point of a slab in our DFT code, 3 runs (64 to 134 atoms): 43 to 727 s each on 16 vCPUs (AMD EPYC, Intel Xeon)."]}